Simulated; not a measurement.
{"formula": "BeS", "space_group": "R3m", "property": "Raman spectrum", "method": {"name": "harmonic modes at Γ, from force constants, Born charges and Raman tensors by perturbation theory in r²SCAN, with Placzek's formula for a powder's areas at 532 nm and 300 K, off resonance", "program": "The DFT code, with our own scripts for the modes, their symmetries and their areas", "known_error": "In our tests on 40 insulators, half of 110 measured Raman lines were met within 1.4%, and nine in ten within 7%; the line of largest area was the one that is measured strongest in 8 of 10 crystals (whose spectra we took from memory), and no efficiency was set against a measured one."}, "notes": ["Strongest means of largest area. Widths aren't calculated, and a narrow line may stand taller.", "Only a few kinds of bond are examined in naming a mode's motion, so it may also stretch others.", "Polar modes are given at their transverse frequencies, with only the Raman area that is scattered within about 15 cm⁻¹ of those. Their longitudinal and oblique waves scatter at other frequencies, and are left out of the lines, the total and the shares.", "Stability away from Γ wasn't calculated.", "The remaining notes are on the crystal's structure and ground state.", "The gap in r²SCAN is typically 20 to 30% too narrow, by our tests."], "structure": {"cell": {"a": 3.442, "c": 168.762}, "sites": [["Be", "3a", 0, 0, 0], ["Be", "3a", 0, 0, 0.0334], ["Be", "3a", 0, 0, 0.0668], ["Be", "3a", 0, 0, 0.1168], ["Be", "3a", 0, 0, 0.1668], ["Be", "3a", 0, 0, 0.2167], ["Be", "3a", 0, 0, 0.2667], ["Be", "3a", 0, 0, 0.3167], ["Be", "3a", 0, 0, 0.3834], ["Be", "3a", 0, 0, 0.4335], ["Be", "3a", 0, 0, 0.4834], ["Be", "3a", 0, 0, 0.5334], ["Be", "3a", 0, 0, 0.5834], ["Be", "3a", 0, 0, 0.6334], ["Be", "3a", 0, 0, 0.6834], ["Be", "3a", 0, 0, 0.7501], ["Be", "3a", 0, 0, 0.8001], ["Be", "3a", 0, 0, 0.8501], ["Be", "3a", 0, 0, 0.9001], ["Be", "3a", 0, 0, 0.95], ["S", "3a", 0, 0, 0.0125], ["S", "3a", 0, 0, 0.0459], ["S", "3a", 0, 0, 0.0793], ["S", "3a", 0, 0, 0.1293], ["S", "3a", 0, 0, 0.1793], ["S", "3a", 0, 0, 0.2292], ["S", "3a", 0, 0, 0.2792], ["S", "3a", 0, 0, 0.3292], ["S", "3a", 0, 0, 0.396], ["S", "3a", 0, 0, 0.446], ["S", "3a", 0, 0, 0.4959], ["S", "3a", 0, 0, 0.5459], ["S", "3a", 0, 0, 0.5959], ["S", "3a", 0, 0, 0.6458], ["S", "3a", 0, 0, 0.6959], ["S", "3a", 0, 0, 0.7626], ["S", "3a", 0, 0, 0.8126], ["S", "3a", 0, 0, 0.8626], ["S", "3a", 0, 0, 0.9125], ["S", "3a", 0, 0, 0.9625]], "relaxed_in": "r²SCAN", "starting_structure": "a guess, made by putting other elements into another crystal's structure, and relaxing or resizing it with learned potentials"}, "values": {"lines_allowed_by_symmetry": 78, "strongest_line_cm-1": 564, "strongest_line_percent_of_area": 51, "strongest_line_efficiency_1e-9_per_cm_per_sr": 57, "total_efficiency_1e-9_per_cm_per_sr": 110, "lines": [{"frequency_cm-1": 30, "symmetry": "E", "area_percent_of_strongest": null, "kinetic_energy_and_motion": "S 78%, Be 22%"}, {"frequency_cm-1": 30, "symmetry": "E", "area_percent_of_strongest": null, "kinetic_energy_and_motion": "S 78%, Be 22%"}, {"frequency_cm-1": 56, "symmetry": "A1", "area_percent_of_strongest": "<1", "kinetic_energy_and_motion": "S 78%, Be 22%"}, {"frequency_cm-1": 57, "symmetry": "A1", "area_percent_of_strongest": "<1", "kinetic_energy_and_motion": "S 78%, Be 22%"}, {"frequency_cm-1": 59, "symmetry": "E", "area_percent_of_strongest": "<1", "kinetic_energy_and_motion": "S 78%, Be 22%"}, {"frequency_cm-1": 59, "symmetry": "E", "area_percent_of_strongest": "<1", "kinetic_energy_and_motion": "S 78%, Be 22%"}, {"frequency_cm-1": 85, "symmetry": "E", "area_percent_of_strongest": "<1", "kinetic_energy_and_motion": "S 78%, Be 22%"}, {"frequency_cm-1": 86, "symmetry": "E", "area_percent_of_strongest": "<1", "kinetic_energy_and_motion": "S 78%, Be 22%"}, {"frequency_cm-1": 108, "symmetry": "E", "area_percent_of_strongest": "<1", "kinetic_energy_and_motion": "S 79%, Be 21%"}, {"frequency_cm-1": 109, "symmetry": "E", "area_percent_of_strongest": "<1", "kinetic_energy_and_motion": "S 79%, Be 21%"}, {"frequency_cm-1": 112, "symmetry": "A1", "area_percent_of_strongest": "<1", "kinetic_energy_and_motion": "S 79%, Be 21%"}, {"frequency_cm-1": 112, "symmetry": "A1", "area_percent_of_strongest": "<1", "kinetic_energy_and_motion": "S 79%, Be 21%"}, {"frequency_cm-1": 128, "symmetry": "E", "area_percent_of_strongest": "<1", "kinetic_energy_and_motion": "S 79%, Be 21%"}, {"frequency_cm-1": 128, "symmetry": "E", "area_percent_of_strongest": "<1", "kinetic_energy_and_motion": "S 79%, Be 21%"}, {"frequency_cm-1": 143, "symmetry": "E", "area_percent_of_strongest": "<1", "kinetic_energy_and_motion": "S 79%, Be 21%"}, {"frequency_cm-1": 144, "symmetry": "E", "area_percent_of_strongest": "<1", "kinetic_energy_and_motion": "S 79%, Be 21%"}, {"frequency_cm-1": 155, "symmetry": "E", "area_percent_of_strongest": "<1", "kinetic_energy_and_motion": "S 80%, Be 20%"}, {"frequency_cm-1": 155, "symmetry": "E", "area_percent_of_strongest": "<1", "kinetic_energy_and_motion": "S 80%, Be 20%"}, {"frequency_cm-1": 163, "symmetry": "E", "area_percent_of_strongest": "<1", "kinetic_energy_and_motion": "S 80%, Be 20%"}, {"frequency_cm-1": 164, "symmetry": "E", "area_percent_of_strongest": "<1", "kinetic_energy_and_motion": "S 80%, Be 20%"}, {"frequency_cm-1": 165, "symmetry": "A1", "area_percent_of_strongest": "<1", "kinetic_energy_and_motion": "S 80%, Be 20%"}, {"frequency_cm-1": 165, "symmetry": "A1", "area_percent_of_strongest": "<1", "kinetic_energy_and_motion": "S 80%, Be 20%"}, {"frequency_cm-1": 168, "symmetry": "E", "area_percent_of_strongest": "<1", "kinetic_energy_and_motion": "S 80%, Be 20%"}, {"frequency_cm-1": 169, "symmetry": "E", "area_percent_of_strongest": "<1", "kinetic_energy_and_motion": "S 80%, Be 20%"}, {"frequency_cm-1": 170, "symmetry": "E", "area_percent_of_strongest": "<1", "kinetic_energy_and_motion": "S 80%, Be 20%"}, {"frequency_cm-1": 214, "symmetry": "A1", "area_percent_of_strongest": "<1", "kinetic_energy_and_motion": "S 82%, Be 18%"}, {"frequency_cm-1": 215, "symmetry": "A1", "area_percent_of_strongest": "<1", "kinetic_energy_and_motion": "S 82%, Be 18%"}, {"frequency_cm-1": 259, "symmetry": "A1", "area_percent_of_strongest": "<1", "kinetic_energy_and_motion": "S 85%, Be 15%"}, {"frequency_cm-1": 260, "symmetry": "A1", "area_percent_of_strongest": "<1", "kinetic_energy_and_motion": "S 85%, Be 15%"}, {"frequency_cm-1": 299, "symmetry": "A1", "area_percent_of_strongest": "<1", "kinetic_energy_and_motion": "S 88%"}, {"frequency_cm-1": 299, "symmetry": "A1", "area_percent_of_strongest": "<1", "kinetic_energy_and_motion": "S 88%"}, {"frequency_cm-1": 332, "symmetry": "A1", "area_percent_of_strongest": "<1", "kinetic_energy_and_motion": "S 92%"}, {"frequency_cm-1": 332, "symmetry": "A1", "area_percent_of_strongest": "<1", "kinetic_energy_and_motion": "S 92%"}, {"frequency_cm-1": 357, "symmetry": "A1", "area_percent_of_strongest": "<1", "kinetic_energy_and_motion": "S 95%"}, {"frequency_cm-1": 357, "symmetry": "A1", "area_percent_of_strongest": "<1", "kinetic_energy_and_motion": "S 95%"}, {"frequency_cm-1": 372, "symmetry": "A1", "area_percent_of_strongest": "<1", "kinetic_energy_and_motion": "S 99%"}, {"frequency_cm-1": 373, "symmetry": "A1", "area_percent_of_strongest": "<1", "kinetic_energy_and_motion": "S 99%"}, {"frequency_cm-1": 378, "symmetry": "A1", "area_percent_of_strongest": "<1", "kinetic_energy_and_motion": "S 100%"}, {"frequency_cm-1": 536, "symmetry": "E", "area_percent_of_strongest": "<1", "kinetic_energy_and_motion": "Be 81%, S 19%; stretches Be–S"}, {"frequency_cm-1": 540, "symmetry": "E", "area_percent_of_strongest": 7, "kinetic_energy_and_motion": "Be 80%, S 20%; stretches Be–S"}, {"frequency_cm-1": 543, "symmetry": "E", "area_percent_of_strongest": "<1", "kinetic_energy_and_motion": "Be 80%, S 20%; stretches Be–S"}, {"frequency_cm-1": 543, "symmetry": "E", "area_percent_of_strongest": "<1", "kinetic_energy_and_motion": "Be 80%, S 20%; stretches Be–S"}, {"frequency_cm-1": 543, "symmetry": "E", "area_percent_of_strongest": "<1", "kinetic_energy_and_motion": "Be 80%, S 20%; stretches Be–S"}, {"frequency_cm-1": 544, "symmetry": "E", "area_percent_of_strongest": "<1", "kinetic_energy_and_motion": "Be 80%, S 20%; stretches Be–S"}, {"frequency_cm-1": 545, "symmetry": "E", "area_percent_of_strongest": "<1", "kinetic_energy_and_motion": "Be 80%, S 20%; stretches Be–S"}, {"frequency_cm-1": 546, "symmetry": "E", "area_percent_of_strongest": 1, "kinetic_energy_and_motion": "Be 79%, S 21%; stretches Be–S"}, {"frequency_cm-1": 547, "symmetry": "E", "area_percent_of_strongest": "<1", "kinetic_energy_and_motion": "Be 79%, S 21%; stretches Be–S"}, {"frequency_cm-1": 549, "symmetry": "E", "area_percent_of_strongest": 2, "kinetic_energy_and_motion": "Be 79%, S 21%; stretches Be–S"}, {"frequency_cm-1": 550, "symmetry": "E", "area_percent_of_strongest": "<1", "kinetic_energy_and_motion": "Be 79%, S 21%; stretches Be–S"}, {"frequency_cm-1": 553, "symmetry": "E", "area_percent_of_strongest": 3, "kinetic_energy_and_motion": "Be 79%, S 21%; stretches Be–S"}, {"frequency_cm-1": 554, "symmetry": "E", "area_percent_of_strongest": "<1", "kinetic_energy_and_motion": "Be 79%, S 21%; stretches Be–S"}, {"frequency_cm-1": 557, "symmetry": "E", "area_percent_of_strongest": 5, "kinetic_energy_and_motion": "Be 78%, S 22%; stretches Be–S"}, {"frequency_cm-1": 557, "symmetry": "E", "area_percent_of_strongest": "<1", "kinetic_energy_and_motion": "Be 78%, S 22%; stretches Be–S"}, {"frequency_cm-1": 561, "symmetry": "E", "area_percent_of_strongest": 6, "kinetic_energy_and_motion": "Be 78%, S 22%; stretches Be–S"}, {"frequency_cm-1": 561, "symmetry": "E", "area_percent_of_strongest": "<1", "kinetic_energy_and_motion": "Be 78%, S 22%; stretches Be–S"}, {"frequency_cm-1": 563, "symmetry": "A1", "area_percent_of_strongest": 46, "kinetic_energy_and_motion": "Be 78%, S 22%; stretches Be–S"}, {"frequency_cm-1": 563, "symmetry": "E", "area_percent_of_strongest": 19, "kinetic_energy_and_motion": "Be 78%, S 22%; stretches Be–S"}, {"frequency_cm-1": 563, "symmetry": "E", "area_percent_of_strongest": "<1", "kinetic_energy_and_motion": "Be 78%, S 22%; stretches Be–S"}, {"frequency_cm-1": 564, "symmetry": "E", "area_percent_of_strongest": 100, "kinetic_energy_and_motion": "Be 78%, S 22%; stretches Be–S"}, {"frequency_cm-1": 615, "symmetry": "A1", "area_percent_of_strongest": "<1", "kinetic_energy_and_motion": "Be 99%; stretches Be–S"}, {"frequency_cm-1": 618, "symmetry": "A1", "area_percent_of_strongest": "<1", "kinetic_energy_and_motion": "Be 99%; stretches Be–S"}, {"frequency_cm-1": 619, "symmetry": "A1", "area_percent_of_strongest": "<1", "kinetic_energy_and_motion": "Be 99%; stretches Be–S"}, {"frequency_cm-1": 624, "symmetry": "A1", "area_percent_of_strongest": "<1", "kinetic_energy_and_motion": "Be 96%; stretches Be–S"}, {"frequency_cm-1": 624, "symmetry": "A1", "area_percent_of_strongest": "<1", "kinetic_energy_and_motion": "Be 95%; stretches Be–S"}, {"frequency_cm-1": 631, "symmetry": "A1", "area_percent_of_strongest": "<1", "kinetic_energy_and_motion": "Be 91%; stretches Be–S"}, {"frequency_cm-1": 632, "symmetry": "A1", "area_percent_of_strongest": "<1", "kinetic_energy_and_motion": "Be 92%; stretches Be–S"}, {"frequency_cm-1": 640, "symmetry": "A1", "area_percent_of_strongest": "<1", "kinetic_energy_and_motion": "Be 88%; stretches Be–S"}, {"frequency_cm-1": 641, "symmetry": "A1", "area_percent_of_strongest": "<1", "kinetic_energy_and_motion": "Be 88%; stretches Be–S"}, {"frequency_cm-1": 649, "symmetry": "A1", "area_percent_of_strongest": "<1", "kinetic_energy_and_motion": "Be 85%, S 15%; stretches Be–S"}, {"frequency_cm-1": 650, "symmetry": "A1", "area_percent_of_strongest": "<1", "kinetic_energy_and_motion": "Be 85%, S 15%; stretches Be–S"}, {"frequency_cm-1": 657, "symmetry": "A1", "area_percent_of_strongest": "<1", "kinetic_energy_and_motion": "Be 82%, S 18%; stretches Be–S"}, {"frequency_cm-1": 658, "symmetry": "A1", "area_percent_of_strongest": "<1", "kinetic_energy_and_motion": "Be 82%, S 18%; stretches Be–S"}, {"frequency_cm-1": 664, "symmetry": "A1", "area_percent_of_strongest": "<1", "kinetic_energy_and_motion": "Be 80%, S 20%; stretches Be–S"}, {"frequency_cm-1": 664, "symmetry": "A1", "area_percent_of_strongest": "<1", "kinetic_energy_and_motion": "Be 80%, S 20%; stretches Be–S"}, {"frequency_cm-1": 669, "symmetry": "A1", "area_percent_of_strongest": "<1", "kinetic_energy_and_motion": "Be 79%, S 21%; stretches Be–S"}, {"frequency_cm-1": 670, "symmetry": "A1", "area_percent_of_strongest": "<1", "kinetic_energy_and_motion": "Be 79%, S 21%; stretches Be–S"}, {"frequency_cm-1": 672, "symmetry": "A1", "area_percent_of_strongest": 3, "kinetic_energy_and_motion": "Be 78%, S 22%; stretches Be–S"}, {"frequency_cm-1": 673, "symmetry": "A1", "area_percent_of_strongest": "<1", "kinetic_energy_and_motion": "Be 78%, S 22%; stretches Be–S"}], "optical_modes_by_where_symmetry_allows_them": {"Raman and infrared": "39A1 + 39E"}, "mean_electronic_permittivity": 4.94}, "ground_state": {"method": "r²SCAN", "program": "dft", "energy_above_hull_meV_per_atom": 0, "magnetic_order": "none"}, "notes_on_the_results": {"notes": ["Its lines under 50 cm⁻¹ aren't counted among the strongest, in the shares or in the efficiencies. They lie close to the laser's own line, and their areas go nearly as the inverse square of an unsure frequency. As calculated, and in percent of the strongest line above 50 cm⁻¹, those areas are under 1 at 30 and under 1 at 30 cm⁻¹.", "A spectrum might not resolve the strongest and the lines at 563.0, 563.1 and 563.4 cm⁻¹. As one line, they would have an efficiency of 95.2 × 10⁻⁹ per cm and steradian, but only vibrations that symmetry makes equal count as one line here."]}, "run_times": {"this_property": ["r²SCAN DFPT Γ-point phonons, permittivity and Born charges with their ground state (40 atoms, 49 k-points, further k-points of its own for the field's response): 3.5 min on 16 vCPUs (AMD EPYC).", "r²SCAN DFPT Raman tensors and χ⁽²⁾ with their ground state (40 atoms, 25 k-points, 200-point k-mesh for the density and further k-points of its own for the field's response): 8.0 min on 16 vCPUs (AMD EPYC).", "Together these used 3.1 vCPU-hours."]}}